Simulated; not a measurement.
{"formula": "Ca5Al2As6", "space_group": "Pbam", "property": "Bader charges", "method": {"name": "r²SCAN, with Bader's analysis of the density", "program": "our DFT code", "known_error": "In our tests on over 100 crystals, our DFT code's and VASP's mean charges of an element differed by 0.01 e in the median, and by about 0.3 e at most, in perchlorates, where our DFT code's match a calculation with all the electrons."}, "notes": ["Sites are numbered by element in the order of the structure's list, and are given only where an element's atoms differ by 0.05 e or more.", "A Bader charge is not an oxidation state: in a salt it's usually smaller, and in an alloy it also counts how the atoms share the space.", "Our own script averages the atoms' charges, and gives any maximum of the density on a bond between two like atoms of a non-metal or metalloid to those atoms."], "values": {"mean_charges_e": {"Ca": 1.43, "Al": 1.92, "As": -1.83}, "charges_of_unlike_sites_e": {"As1": -2.01, "As2": -1.44, "As3": -2.04}, "mean_basin_volumes_Å3": {"Ca": 14.1, "Al": 8.3, "As": 37.3}}, "structure": {"cell": {"a": 11.37, "b": 13.168, "c": 4.154}, "sites": [["Ca", "2a", 0, 0, 0], ["Ca", "4g", 0.0903, 0.2512, 0], ["Ca", "4g", 0.1763, 0.511, 0], ["Al", "4h", 0.1703, 0.7119, 0.5], ["As", "4g", 0.16, 0.8167, 0], ["As", "4h", 0.0178, 0.4062, 0.5], ["As", "4h", 0.1583, 0.0987, 0.5]], "relaxed_in": "r²SCAN", "starting_structure": "a guess, made by putting other elements into another crystal's structure, and relaxing or resizing it with learned potentials"}, "ground_state": {"method": "r²SCAN", "program": "our DFT code", "energy_above_hull_meV_per_atom": 2, "magnetic_order": "none"}, "notes_on_the_results": {"notes": ["The remaining notes are on the crystal's structure and ground state.", "At its size, the gap in r²SCAN is typically 20 to 40% too narrow, by our tests, and can be under half the real one."]}, "run_times": {"this_property": ["Our DFT code, r²SCAN single point with Bader charges (26 atoms, 72 k-points): 31 s on 16 vCPUs (Intel Xeon)."]}}